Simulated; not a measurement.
{"material": "Pbca ZnAs(010) on Pa-3 SrN₂O₆(110)", "family": "junctions of semiconductors and insulators", "design": {"substrate": "SrN2O6", "film": "ZnAs", "fit": 1}, "method": "One abrupt interface between two stoichiometric slabs in vacuum, at 0 K, with the film strained to the substrate. Indices are on the axes of each space group's standard setting. Each crystal was relaxed beforehand in r²SCAN+rVV10 in VASP. The learned potential PET-MAD ranked its faces and endings, and with D3 chose the arrangement, and but for magnetic metals and some other magnets set the film's thinning and inner displacements and each slab's far face, which DFT holds as they are. r²SCAN+rVV10 in our DFT code (PAW, 480 eV, dipole correction) relaxed up to 6 Å on each side of the interface, and the same atoms of each slab alone, for up to three pairs of endings. The values are those of the pair with the highest work of separation less the cost of its two cuts, which is the potential's less what the bare slabs gain in DFT. Band edges are those of the unstrained bulk crystals in HSE06, plus any spin–orbit shift, lined up by the atoms' potentials in each slab's middle, and followed to the interface along any field there. The spin–orbit shifts of SrN₂O₆ and ZnAs are from r²SCAN in VASP.", "check_against_measurements": {"summary": "The valence offsets were compared with published measurements on 103 pairs, whatever face was measured, and the conduction offsets on 40, many of them derived from measured gaps. They were 0.91 and 0.93 eV off (root mean square). Half of the valence offsets were within 0.38 eV, but 19 missed by over 1 eV, and the worst by 3.9 eV. Sorted afterwards, those with a face that is said to be made neutral by a partly filled plane, or with a warning of a field, did no better than predicting no change, and those with a gap of over 6 eV were about 1.2 eV off. The work and the dipole are unchecked. About a fifth of the library was added after this comparison: most of its magnets, ordered alloys and semimetals, every crystal of over 24 atoms, and those with Pr, Nd or a noble gas.", "properties": {"valence offset": {"bar": "missed, with a mean error in a change of 0.92 eV, against a bar of 0.35 and 1.76 for predicting no change", "least_change_taken_as_resolved": "0.95 eV"}, "conduction offset": {"bar": "missed, with a mean error in a change of 0.70 eV, against a bar of 0.35 and 1.42 for predicting no change", "least_change_taken_as_resolved": "0.95 eV"}}}, "warnings": ["Only those faces of SrN₂O₆ that have small cells were tried, so it may have one of lower energy.", "Nothing tests how far the two crystals would react in time, or whether this interface could be grown. Other faces, endings or oxygen contents can give very different values."], "caution": "Some of these results are doubtful; see the notes after them.", "substrate": {"formula": "SrN2O6", "space_group": "Pa-3", "lattice_lengths_A": [7.684, 7.684, 7.684], "face": "(110)", "cells_in_the_ending": 1, "outer_planes_before_relaxing": "O₃, NO at 0.4 Å, Sr₂N₂O₂ at 1.4 Å, O₂ at 1.6 Å", "on_the_relaxed_bare_face": "each element's outermost atom lies at a depth of 0.0 Å for O, 0.5 Å for N and 1.9 Å for Sr", "hse06_gap_eV": 5.78, "r2scan_rvv10_gap_without_spin_orbit_coupling_eV": 4.31, "spin_orbit_coupling_included": true, "bare_ionisation_energy_eV": 9.15, "bare_electron_affinity_eV": 3.37}, "film": {"formula": "ZnAs", "space_group": "Pbca", "lattice_lengths_A": [5.661, 7.215, 7.531], "face": "(010)", "cells_in_the_ending": 1, "outer_planes_before_relaxing": "Zn₂, As₂ at 0.3 Å, As₂ at 1.4 Å, Zn₂ at 1.7 Å", "on_the_relaxed_bare_face": "each element's outermost atom lies at a depth of 0.0 Å for As and 0.6 Å for Zn", "note": "The lattice lengths are the unstrained crystal's, and the bare levels the strained film's.", "hse06_gap_eV": 0.91, "r2scan_rvv10_gap_without_spin_orbit_coupling_eV": 0.78, "spin_orbit_coupling_included": true, "bare_ionisation_energy_eV": 4.81, "bare_electron_affinity_eV": 3.9}, "fit": "2 cells of ZnAs(010) on 1 of SrN₂O₆(110), with [001] along [001], in 83.5 Å² and 238 atoms; the film is strained by +2.0% and −4.0% in the plane and +1.0% along its normal", "values": {"valence_offset_eV": 4.79, "conduction_offset_eV": -0.08, "work_of_separation_J_per_m2": 0.43, "shortest_distance_across_A": 2.16, "interface_dipole_eV": 0.45, "alignment": "between types I and II, as the two conduction edges are nearly level"}, "standard_errors": {}, "definitions": {"valence_offset_eV": "The film's valence edge less the substrate's.", "conduction_offset_eV": "The film's conduction edge less the substrate's.", "work_of_separation_J_per_m2": "The energy to part the interface into two relaxed slabs, with the film still strained.", "shortest_distance_across_A": "The shortest distance between an atom of the substrate and one of the film.", "interface_dipole_eV": "How far joining raises the film's levels against the substrate's, from where a common vacuum level puts them."}, "search": ["the learned potential PET-MAD, with D3's dispersion, relaxed 32 placings, and has a work of separation of 0.51 J/m² for this one", "SrN₂O₆ ends, before relaxing and in one cell of its face, in O₃, NO at 0.4 Å, Sr₂N₂O₂ at 1.4 Å, O₂ at 1.6 Å", "ZnAs ends, before relaxing and in one cell of its face, in Zn₂, As₂ at 0.3 Å, As₂ at 1.4 Å, Zn₂ at 1.7 Å"], "other_endings": [], "bonding": "shortest distance across 2.16 Å (Zn–O, the film's atom first); contacts within 1.17 times their covalent radii and 0.7 Å of both atoms' shortest: Zn–O 1.2 per nm² at 2.16 Å, As–Sr 2.4 per nm² at 3.24–3.25 Å", "structure": {"cell_A": [[7.684, 0.0, 0.0], [0.0, 10.867, 0.0], [0.0, 0.0, 57.6]], "symbols": "O O O O N O O Sr Sr N N O O N O O O O O O O O N O O Sr Sr N N O O N O O O O O O O O N O O Sr Sr N N O O N O O O O O O O O N O O Sr Sr N N O O N O O O O O O O O N O O Sr Sr N N O O N O O O O O O O O N O O Sr Sr N N O O N O O O O O O O O N O O Sr Sr N N O O N O O O O Zn Zn As As As As Zn Zn Zn Zn As As As As Zn Zn Zn Zn As As As As Zn Zn Zn Zn As As As As Zn Zn Zn Zn As As As As Zn Zn Zn Zn As As As As Zn Zn Zn Zn As As As As Zn Zn Zn Zn As As As As Zn Zn Zn Zn As As As As Zn Zn Zn Zn As As As As Zn Zn Zn Zn As As As As Zn Zn Zn Zn As As As As Zn Zn Zn Zn As As As As Zn Zn Zn Zn As As As As Zn Zn", "substrate_atoms": 126, "positions_from_the_learned_potential_A": [[0.9, 1.48, 6.54], [1.01, 3.65, 6.53], [5.48, 4.46, 7.4], [2.03, 6.68, 7.38], [0.66, 2.59, 7.04], [7.68, 2.62, 8.14], [3.64, 7.66, 8.45], [0.04, 5.32, 8.44], [0.0, 0.12, 8.56], [2.54, 7.09, 8.43], [5.05, 3.92, 8.43], [4.09, 3.13, 8.42], [7.23, 8.35, 8.13], [6.41, 8.26, 9.08], [5.63, 4.15, 9.54], [1.93, 6.91, 9.53], [2.09, 9.84, 9.61], [2.19, 1.14, 9.68], [6.14, 7.16, 9.59], [5.85, 9.31, 9.51], [5.92, 1.32, 10.04], [1.72, 4.02, 10.08], [2.64, 0.02, 10.03], [3.62, 10.81, 10.78], [0.17, 5.12, 11.13], [3.85, 2.79, 11.06], [3.81, 8.13, 11.04], [6.42, 1.02, 11.14], [1.19, 4.41, 11.15], [7.46, 0.32, 11.18], [4.02, 5.53, 11.39], [5.04, 5.48, 12.11], [5.9, 1.42, 12.2], [1.7, 4.07, 12.24], [1.76, 7.09, 12.47], [1.64, 9.26, 12.45], [5.48, 4.38, 12.5], [5.61, 6.54, 12.45], [5.52, 9.51, 12.73], [2.1, 1.3, 12.78], [1.2, 8.15, 12.82], [0.17, 8.1, 13.55], [3.67, 2.42, 13.8], [0.0, 0.0, 13.85], [0.0, 5.43, 13.85], [2.65, 1.69, 13.85], [5.04, 9.18, 13.85], [4.01, 8.45, 13.89], [7.52, 2.76, 14.15], [6.49, 2.72, 14.87], [5.59, 9.56, 14.91], [2.17, 1.35, 14.96], [2.1, 4.37, 15.15], [2.17, 6.55, 15.2], [6.01, 1.6, 15.21], [5.94, 3.78, 15.26], [6.01, 6.8, 15.45], [1.74, 9.45, 15.5], [2.65, 5.43, 15.54], [3.67, 5.39, 16.26], [0.17, 10.57, 16.51], [3.84, 8.15, 16.56], [3.84, 2.72, 16.56], [6.49, 6.46, 16.56], [1.2, 9.84, 16.56], [7.52, 5.73, 16.61], [4.01, 0.05, 16.86], [5.04, 0.0, 17.59], [5.94, 6.85, 17.63], [1.68, 9.5, 17.68], [1.74, 1.65, 17.87], [1.68, 3.83, 17.92], [5.52, 9.75, 17.93], [5.59, 1.07, 17.98], [5.52, 4.08, 18.17], [2.1, 6.74, 18.21], [1.2, 2.72, 18.25], [0.17, 2.67, 18.98], [3.67, 7.85, 19.23], [0.0, 5.43, 19.28], [0.0, 0.0, 19.28], [2.65, 7.12, 19.28], [5.04, 3.74, 19.28], [4.01, 3.02, 19.33], [7.52, 8.2, 19.58], [6.49, 8.15, 20.31], [5.59, 4.13, 20.35], [2.18, 6.78, 20.39], [2.02, 9.74, 20.81], [2.13, 1.04, 20.71], [6.01, 7.05, 20.64], [5.95, 9.21, 20.72], [6.07, 1.32, 21.03], [1.72, 4.04, 20.96], [2.6, 10.81, 21.1], [3.65, 10.79, 21.77], [0.31, 5.34, 21.97], [3.85, 2.7, 21.93], [3.87, 8.1, 21.96], [6.47, 0.91, 22.13], [1.23, 4.5, 22.01], [7.5, 0.2, 22.21], [4.04, 5.46, 22.36], [5.09, 5.39, 23.02], [5.85, 1.22, 23.18], [1.67, 4.11, 23.12], [1.96, 7.13, 23.75], [1.96, 9.3, 23.8], [5.66, 4.29, 23.21], [5.59, 6.44, 23.51], [5.07, 9.17, 24.06], [2.17, 1.33, 23.84], [1.4, 8.22, 24.04], [0.26, 8.2, 24.58], [3.58, 2.78, 24.59], [0.09, 0.11, 24.8], [0.06, 5.47, 24.61], [2.89, 1.78, 24.77], [5.06, 8.96, 25.27], [4.4, 8.03, 25.78], [7.4, 2.85, 25.01], [6.3, 2.92, 25.61], [5.78, 9.73, 26.01], [2.88, 1.17, 25.88], [5.66, 1.9, 25.88], [5.88, 4.07, 25.96], [0.03, 4.08, 50.41], [1.9, 1.36, 50.41], [5.96, 2.54, 51.07], [3.66, 10.69, 51.07], [7.31, 1.03, 49.7], [2.3, 3.75, 49.7], [5.41, 9.97, 49.44], [4.2, 1.82, 49.44], [0.05, 1.97, 47.46], [1.88, 10.11, 47.46], [5.92, 3.75, 47.16], [3.69, 1.03, 47.16], [7.51, 10.68, 46.1], [2.1, 2.52, 46.09], [5.7, 1.58, 45.81], [3.9, 4.31, 45.8], [0.06, 4.31, 43.83], [1.86, 1.58, 43.83], [5.95, 2.52, 43.54], [3.68, 10.68, 43.53], [7.52, 1.04, 42.45], [2.11, 3.75, 42.46], [5.71, 10.11, 42.16], [3.92, 1.98, 42.16], [0.08, 1.98, 40.19], [1.87, 10.12, 40.19], [5.95, 3.75, 39.89], [3.67, 1.04, 39.9], [7.51, 10.68, 38.82], [2.1, 2.52, 38.8], [5.7, 1.58, 38.52], [3.9, 4.31, 38.51], [0.06, 4.31, 36.55], [1.86, 1.58, 36.54], [5.95, 2.52, 36.26], [3.68, 10.68, 36.25], [7.52, 1.04, 35.16], [2.11, 3.75, 35.17], [5.71, 10.11, 34.87], [3.92, 1.98, 34.87], [0.08, 1.98, 32.9], [1.87, 10.12, 32.9], [5.95, 3.75, 32.6], [3.67, 1.04, 32.61], [7.53, 10.68, 31.59], [2.13, 2.55, 31.55], [5.7, 1.58, 31.24], [3.92, 4.36, 31.16], [0.23, 4.33, 29.28], [1.84, 1.82, 29.25], [6.0, 2.45, 28.98], [3.5, 10.71, 28.92], [7.61, 0.96, 27.94], [2.09, 3.83, 27.66], [5.71, 10.22, 28.04], [3.88, 2.05, 27.56], [0.03, 9.51, 50.41], [1.9, 6.79, 50.41], [5.96, 7.97, 51.07], [3.66, 5.25, 51.07], [7.31, 6.46, 49.7], [2.3, 9.18, 49.7], [5.41, 4.54, 49.44], [4.2, 7.26, 49.44], [0.05, 7.41, 47.46], [1.88, 4.68, 47.46], [5.92, 9.18, 47.16], [3.69, 6.47, 47.16], [7.51, 5.25, 46.1], [2.1, 7.95, 46.09], [5.7, 7.01, 45.81], [3.9, 9.74, 45.8], [0.06, 9.74, 43.83], [1.86, 7.01, 43.83], [5.95, 7.95, 43.54], [3.68, 5.25, 43.53], [7.52, 6.47, 42.45], [2.11, 9.18, 42.46], [5.71, 4.68, 42.16], [3.92, 7.42, 42.16], [0.08, 7.42, 40.19], [1.87, 4.68, 40.19], [5.95, 9.18, 39.89], [3.67, 6.47, 39.9], [7.51, 5.25, 38.82], [2.1, 7.95, 38.8], [5.7, 7.01, 38.52], [3.9, 9.74, 38.51], [0.06, 9.74, 36.55], [1.86, 7.01, 36.54], [5.95, 7.95, 36.26], [3.68, 5.25, 36.25], [7.52, 6.47, 35.16], [2.11, 9.18, 35.17], [5.71, 4.68, 34.87], [3.92, 7.42, 34.87], [0.08, 7.42, 32.9], [1.87, 4.68, 32.9], [5.95, 9.18, 32.6], [3.67, 6.47, 32.61], [7.54, 5.22, 31.55], [2.11, 7.97, 31.54], [5.73, 6.98, 31.26], [3.9, 9.77, 31.19], [0.19, 9.76, 29.37], [1.76, 7.17, 29.23], [6.1, 7.92, 29.04], [3.56, 5.32, 28.88], [7.55, 6.43, 27.79], [1.99, 9.22, 27.72], [5.75, 4.75, 28.01], [3.95, 7.73, 27.91]], "relaxed_positions_A": [[0.9, 1.48, 6.54], [1.01, 3.65, 6.53], [5.48, 4.46, 7.4], [2.03, 6.68, 7.38], [0.66, 2.59, 7.04], [7.68, 2.62, 8.14], [3.64, 7.66, 8.45], [0.04, 5.32, 8.44], [0.0, 0.12, 8.56], [2.54, 7.09, 8.43], [5.05, 3.92, 8.43], [4.09, 3.13, 8.42], [7.23, 8.35, 8.13], [6.41, 8.26, 9.08], [5.63, 4.15, 9.54], [1.93, 6.91, 9.53], [2.09, 9.84, 9.61], [2.19, 1.14, 9.68], [6.14, 7.16, 9.59], [5.85, 9.31, 9.51], [5.92, 1.32, 10.04], [1.72, 4.02, 10.08], [2.64, 0.02, 10.03], [3.62, 10.81, 10.78], [0.17, 5.12, 11.13], [3.85, 2.79, 11.06], [3.81, 8.13, 11.04], [6.42, 1.02, 11.14], [1.19, 4.41, 11.15], [7.46, 0.32, 11.18], [4.02, 5.53, 11.39], [5.04, 5.48, 12.11], [5.9, 1.42, 12.2], [1.7, 4.07, 12.24], [1.76, 7.09, 12.47], [1.64, 9.26, 12.45], [5.48, 4.38, 12.5], [5.61, 6.54, 12.45], [5.52, 9.51, 12.73], [2.1, 1.3, 12.78], [1.2, 8.15, 12.82], [0.17, 8.1, 13.55], [3.67, 2.42, 13.8], [0.0, 0.0, 13.85], [0.0, 5.43, 13.85], [2.65, 1.69, 13.85], [5.04, 9.18, 13.85], [4.01, 8.45, 13.89], [7.52, 2.76, 14.15], [6.49, 2.72, 14.87], [5.59, 9.56, 14.91], [2.17, 1.35, 14.96], [2.1, 4.37, 15.15], [2.17, 6.55, 15.2], [6.01, 1.6, 15.21], [5.94, 3.78, 15.26], [6.01, 6.8, 15.45], [1.74, 9.45, 15.5], [2.65, 5.43, 15.54], [3.67, 5.39, 16.26], [0.17, 10.57, 16.51], [3.84, 8.15, 16.56], [3.84, 2.72, 16.56], [6.49, 6.46, 16.56], [1.2, 9.84, 16.56], [7.52, 5.73, 16.61], [4.01, 0.05, 16.86], [5.04, 0.0, 17.59], [5.94, 6.85, 17.63], [1.68, 9.5, 17.68], [1.74, 1.65, 17.87], [1.68, 3.83, 17.92], [5.52, 9.75, 17.93], [5.59, 1.07, 17.98], [5.52, 4.08, 18.17], [2.1, 6.74, 18.21], [1.2, 2.72, 18.25], [0.17, 2.67, 18.98], [3.67, 7.85, 19.23], [0.0, 5.43, 19.28], [0.0, 0.0, 19.28], [2.65, 7.12, 19.28], [5.04, 3.74, 19.28], [4.01, 3.02, 19.33], [7.52, 8.2, 19.58], [6.49, 8.15, 20.31], [5.59, 4.13, 20.35], [2.17, 6.79, 20.39], [2.04, 9.73, 20.73], [2.17, 1.02, 20.59], [6.01, 7.04, 20.64], [5.95, 9.21, 20.7], [6.01, 1.33, 20.89], [1.68, 4.04, 20.96], [2.62, 10.8, 21.01], [3.66, 10.78, 21.71], [0.25, 5.33, 21.95], [3.8, 2.7, 21.95], [3.86, 8.12, 22.05], [6.45, 0.95, 22.0], [1.21, 4.53, 22.01], [7.46, 0.22, 22.07], [4.03, 5.47, 22.27], [5.07, 5.4, 22.97], [5.87, 1.3, 23.06], [1.69, 4.22, 23.12], [1.92, 7.14, 23.68], [1.93, 9.31, 23.69], [5.61, 4.31, 23.19], [5.57, 6.46, 23.44], [5.17, 9.28, 23.98], [1.99, 1.44, 23.49], [1.36, 8.23, 23.97], [0.25, 8.24, 24.54], [3.53, 2.58, 24.49], [0.04, 0.2, 24.76], [0.01, 5.49, 24.67], [2.64, 1.72, 24.55], [5.15, 8.98, 25.19], [4.49, 8.03, 25.62], [7.37, 2.88, 24.96], [6.27, 2.93, 25.58], [5.86, 9.7, 25.97], [2.37, 1.11, 25.61], [5.65, 1.9, 25.86], [5.84, 4.08, 25.94], [0.11, 4.08, 50.44], [1.98, 1.37, 50.44], [6.04, 2.54, 51.1], [3.74, 10.7, 51.11], [7.4, 1.04, 49.73], [2.38, 3.76, 49.73], [5.49, 9.98, 49.47], [4.28, 1.83, 49.47], [0.13, 1.98, 47.49], [1.96, 10.12, 47.49], [6.01, 3.76, 47.19], [3.77, 1.04, 47.19], [7.6, 10.69, 46.14], [2.19, 2.53, 46.13], [5.79, 1.58, 45.84], [3.99, 4.32, 45.83], [0.15, 4.32, 43.87], [1.95, 1.59, 43.86], [6.03, 2.53, 43.58], [3.76, 10.69, 43.57], [7.6, 1.05, 42.48], [2.19, 3.76, 42.49], [5.8, 10.12, 42.19], [4.01, 1.99, 42.19], [0.16, 1.99, 40.22], [1.95, 10.13, 40.22], [6.03, 3.76, 39.92], [3.76, 1.05, 39.93], [7.6, 10.69, 38.85], [2.19, 2.53, 38.84], [5.79, 1.58, 38.55], [3.99, 4.32, 38.55], [0.15, 4.32, 36.58], [1.95, 1.59, 36.57], [6.03, 2.53, 36.29], [3.76, 10.69, 36.28], [7.6, 1.05, 35.2], [2.19, 3.76, 35.2], [5.8, 10.12, 34.9], [4.01, 1.99, 34.9], [0.16, 1.99, 32.93], [1.95, 10.13, 32.93], [6.03, 3.76, 32.63], [3.76, 1.05, 32.64], [7.61, 10.67, 31.6], [2.21, 2.56, 31.56], [5.8, 1.58, 31.31], [4.0, 4.36, 31.22], [0.35, 4.35, 29.29], [1.82, 1.78, 29.27], [6.16, 2.49, 29.06], [3.58, 10.72, 28.93], [7.64, 0.94, 27.91], [2.2, 3.78, 27.63], [5.78, 10.19, 28.07], [4.02, 2.14, 27.9], [0.11, 9.52, 50.44], [1.98, 6.8, 50.44], [6.04, 7.98, 51.1], [3.74, 5.26, 51.11], [7.4, 6.47, 49.73], [2.38, 9.19, 49.73], [5.49, 4.55, 49.47], [4.28, 7.27, 49.47], [0.13, 7.42, 47.49], [1.96, 4.69, 47.49], [6.01, 9.19, 47.19], [3.77, 6.48, 47.19], [7.6, 5.26, 46.14], [2.19, 7.96, 46.13], [5.79, 7.02, 45.84], [3.99, 9.75, 45.83], [0.15, 9.75, 43.87], [1.95, 7.02, 43.86], [6.03, 7.96, 43.58], [3.76, 5.26, 43.57], [7.6, 6.48, 42.48], [2.19, 9.19, 42.49], [5.8, 4.69, 42.19], [4.01, 7.43, 42.19], [0.16, 7.43, 40.22], [1.95, 4.69, 40.22], [6.03, 9.19, 39.92], [3.76, 6.48, 39.93], [7.6, 5.26, 38.85], [2.19, 7.96, 38.84], [5.79, 7.02, 38.55], [3.99, 9.75, 38.55], [0.15, 9.75, 36.58], [1.95, 7.02, 36.57], [6.03, 7.96, 36.29], [3.76, 5.26, 36.28], [7.6, 6.48, 35.2], [2.19, 9.19, 35.2], [5.8, 4.69, 34.9], [4.01, 7.43, 34.9], [0.16, 7.43, 32.93], [1.95, 4.69, 32.93], [6.03, 9.19, 32.63], [3.76, 6.48, 32.64], [7.62, 5.24, 31.57], [2.2, 7.98, 31.56], [5.81, 7.0, 31.3], [3.99, 9.78, 31.22], [0.32, 9.76, 29.35], [1.79, 7.19, 29.25], [6.17, 7.92, 29.05], [3.59, 5.31, 28.92], [7.58, 6.41, 27.78], [2.12, 9.21, 27.68], [5.79, 4.75, 28.05], [4.01, 7.65, 27.96]], "largest_force_eV_per_A": 0.187}, "notes_on_the_results": {"warnings": ["The comparison with measurements had no search of the whole zone, and took every spin–orbit shift from r²SCAN, so it doesn't test how the edges of ZnAs are found here."]}, "run_times": ["structure search with the learned potential PET-MAD and D3 (238 atoms): 1,248 s on 16 vCPUs (AMD EPYC).", "r²SCAN+rVV10 potentials and edges of a bulk crystal in our DFT code, 2 runs (16 to 36 atoms): 6 to 7 s each on 16 vCPUs (AMD EPYC).", "HSE06 band edges of a bulk crystal in our DFT code (36 atoms): 16 s on 60 vCPUs (AMD EPYC).", "HSE06 band edges of a bulk crystal in our DFT code (16 atoms): 13 s on 16 vCPUs (AMD EPYC).", "r²SCAN+rVV10 relaxation of a slab in our DFT code, 4 runs (112 to 238 atoms): 124 to 3,912 s each on 16 vCPUs (AMD EPYC, Intel Xeon).", "r²SCAN+rVV10 single point of a slab in our DFT code, 3 runs (112 to 238 atoms): 91 to 452 s each on 16 vCPUs (AMD EPYC, Intel Xeon).", "HSE06 band edges of SrN₂O₆, at listed points and over the zone, in our DFT code (36 atoms): 21 s on 16 vCPUs (AMD EPYC).", "HSE06 band edges of ZnAs, at listed points and over the zone, in our DFT code (16 atoms): 15 s on 16 vCPUs (AMD EPYC)."]}